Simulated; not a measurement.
{"series": "Adsorption of the chlorosilanes on Si(100)-(2×1), with one H on each dimer atom, beyond DFT", "what_changes": "the number of Cl", "about": "These values are gathered from the members' own records, and the series may have further members that aren't given here. A pair of members is compared in the methods that have both. The methods disagree on it if two put it in opposite orders, each by more than any stated margin, and it's otherwise too close to tell if one is within that margin. Signs are counted likewise. A percentage is null where the mean size is within the margin. Agreement between methods doesn't show that they're right.", "quantities": [{"quantity": "adsorption energy, in eV", "methods_and_checks": ["Plane-wave PAW DFT, with one adsorbate in a periodic slab's cell. A learned potential proposed the poses, r²SCAN+rVV10 relaxed the best, and the other functionals took its lowest structure, which they relaxed again on metals and left as it was elsewhere, so another form may be lower in them. Each value is for the lowest structure found in which the adsorbate stays whole, counted from the clean slab and the free adsorbate, and is negative for binding. A member that reacted in every start, or in effect in its lowest structure, is missing. Reactions weren't searched for and no barrier was calculated, so a member with no remark on a lower product may be only metastable too. Members can also differ in their cell, as each one's coverage shows, and unlike surfaces in their slab's thickness and in how fully they're ended. The methods beyond DFT are single points on r²SCAN+rVV10's structures. The RPA takes the whole slab and PBEsol's orbitals, and rSE adds renormalised single excitations. A CCSD(T)-corrected value is RPA+rSE's on the slab, or failing that r²SCAN+rVV10's, plus CCSD(T)'s difference from it on a capped cluster."], "members": [{"member": "SiH4", "note": "0.8 per nm²; no bond to the surface; in r²SCAN+rVV10 its class is unchecked against measurements; in CCSD(T) its class is unchecked against measurements", "CCSD(T)-corrected": -0.21, "RPA+rSE": -0.21, "RPA": -0.15, "r²SCAN+rVV10": -0.19, "rev-vdW-DF2": -0.2, "RPBE-D3": -0.18, "HSE06-D3": -0.3, "ωB97M-V": -0.27}, {"member": "SiCl4", "note": "0.8 per nm²; no bond to the surface; in r²SCAN+rVV10 its class is unchecked against measurements; in CCSD(T) its class is unchecked against measurements", "CCSD(T)-corrected": -0.32, "RPA+rSE": -0.32, "RPA": -0.25, "r²SCAN+rVV10": -0.3, "rev-vdW-DF2": -0.3, "RPBE-D3": -0.29, "HSE06-D3": -0.46, "ωB97M-V": -0.4}], "agreement": {"margin": 0.05, "all methods": {"on_each_member's_sign": {"agree": 2, "disagree": 0}, "on_each_pair's_order": {"agree": 1, "disagree": 0}}, "RPA+rSE against CCSD(T)-corrected": {"on_each_member's_sign": {"agree": 2, "disagree": 0}, "on_each_pair's_order": {"agree": 1, "disagree": 0}, "mean_difference": 0.0, "mean_absolute_difference_as_percent_of_the_mean_size": 0.0, "mean_absolute_difference_in_changes_between_members_as_percent_of_their_mean_size": 0.0}, "RPA against CCSD(T)-corrected": {"on_each_member's_sign": {"agree": 2, "disagree": 0}, "on_each_pair's_order": {"agree": 1, "disagree": 0}, "mean_difference": 0.065, "mean_absolute_difference_as_percent_of_the_mean_size": 24.5, "mean_absolute_difference_in_changes_between_members_as_percent_of_their_mean_size": 9.1}, "r²SCAN+rVV10 against CCSD(T)-corrected": {"on_each_member's_sign": {"agree": 2, "disagree": 0}, "on_each_pair's_order": {"agree": 1, "disagree": 0}, "mean_difference": 0.02, "mean_absolute_difference_as_percent_of_the_mean_size": 7.5, "mean_absolute_difference_in_changes_between_members_as_percent_of_their_mean_size": 0.0}, "rev-vdW-DF2 against CCSD(T)-corrected": {"on_each_member's_sign": {"agree": 2, "disagree": 0}, "on_each_pair's_order": {"agree": 1, "disagree": 0}, "mean_difference": 0.015, "mean_absolute_difference_as_percent_of_the_mean_size": 5.7, "mean_absolute_difference_in_changes_between_members_as_percent_of_their_mean_size": 9.1}, "RPBE-D3 against CCSD(T)-corrected": {"on_each_member's_sign": {"agree": 2, "disagree": 0}, "on_each_pair's_order": {"agree": 1, "disagree": 0}, "mean_difference": 0.03, "mean_absolute_difference_as_percent_of_the_mean_size": 11.3, "mean_absolute_difference_in_changes_between_members_as_percent_of_their_mean_size": 0.0}, "HSE06-D3 against CCSD(T)-corrected": {"on_each_member's_sign": {"agree": 2, "disagree": 0}, "on_each_pair's_order": {"agree": 1, "disagree": 0}, "mean_difference": -0.115, "mean_absolute_difference_as_percent_of_the_mean_size": 43.4, "mean_absolute_difference_in_changes_between_members_as_percent_of_their_mean_size": 45.5}, "ωB97M-V against CCSD(T)-corrected": {"on_each_member's_sign": {"agree": 2, "disagree": 0}, "on_each_pair's_order": {"agree": 1, "disagree": 0}, "mean_difference": -0.07, "mean_absolute_difference_as_percent_of_the_mean_size": 26.4, "mean_absolute_difference_in_changes_between_members_as_percent_of_their_mean_size": 18.2}}}]}